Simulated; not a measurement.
{"series": "Diffusion of Br along the Σ3 (111)[1-10] symmetric tilt boundary of metals", "what_changes": "the host", "about": "These values are gathered from the members' own records, and the series may have further members that aren't given here. A pair of members is compared in the methods that have both. The methods disagree on it if two put it in opposite orders, each by more than any stated margin, and it's otherwise too close to tell if one is within that margin. Signs are counted likewise. A percentage is null where the mean size is within the margin. Agreement between methods doesn't show that they're right.", "quantities": [{"quantity": "activation energy in the easiest direction, in eV", "methods_and_checks": ["r²SCAN forms and saddles in the DFT code, from a learned potential's search, with the other methods as single points on those structures, scaled to their own lattices. They're at 0 K, with one defect in a small periodic cell. Each activation energy counts from the lowest state in its own cell, so a boundary that binds the mover can have a higher one than the crystal and still carry more. H, B, C, N and O were made to travel only as interstitials. This sort missed its lab check, of activation energies in metals. Differences between guests in one metal were off by 0.41 eV, or 148% of their measured size. Differences between metals' self-diffusion were off by 0.50 eV, or 54% of their measured size. Most guests' measurements are of the triple product, which includes segregation, and were compared with the route's top over the guest in the perfect crystal. The median of three of our higher-energy boundaries stood for a polycrystal. Each was taken in its easiest direction, though a real polycrystal needs the harder ones too."], "members": [{"member": "Cu (fcc)", "r²SCAN": 1.39, "PBEsol": 1.56, "RPBE": 1.19}, {"member": "Mo (bcc)", "r²SCAN": 1.0, "PBEsol": 1.18, "RPBE": 1.01}], "agreement": {"margin": 0.05, "all methods": {"on_each_member's_sign": {"agree": 2, "disagree": 0}, "on_each_pair's_order": {"agree": 1, "disagree": 0}}, "PBEsol against r²SCAN": {"on_each_member's_sign": {"agree": 2, "disagree": 0}, "on_each_pair's_order": {"agree": 1, "disagree": 0}, "mean_difference": 0.175, "mean_absolute_difference_as_percent_of_the_mean_size": 14.6, "mean_absolute_difference_in_changes_between_members_as_percent_of_their_mean_size": 2.6}, "RPBE against r²SCAN": {"on_each_member's_sign": {"agree": 2, "disagree": 0}, "on_each_pair's_order": {"agree": 1, "disagree": 0}, "mean_difference": -0.095, "mean_absolute_difference_as_percent_of_the_mean_size": 8.8, "mean_absolute_difference_in_changes_between_members_as_percent_of_their_mean_size": 53.8}}}, {"quantity": "segregation energy of the lowest state, in eV (negative where it's bound)", "methods_and_checks": ["r²SCAN forms and saddles in the DFT code, from a learned potential's search, with the other methods as single points on those structures, scaled to their own lattices. They're at 0 K, with one defect in a small periodic cell. Each activation energy counts from the lowest state in its own cell, so a boundary that binds the mover can have a higher one than the crystal and still carry more. H, B, C, N and O were made to travel only as interstitials. This sort missed its lab check, of activation energies in metals. Differences between guests in one metal were off by 0.41 eV, or 148% of their measured size. Differences between metals' self-diffusion were off by 0.50 eV, or 54% of their measured size. Most guests' measurements are of the triple product, which includes segregation, and were compared with the route's top over the guest in the perfect crystal. The median of three of our higher-energy boundaries stood for a polycrystal. Each was taken in its easiest direction, though a real polycrystal needs the harder ones too."], "members": [{"member": "Cu (fcc)", "r²SCAN": 0.01, "PBEsol": 0.0, "RPBE": 0.02}, {"member": "Mo (bcc)", "r²SCAN": -1.44, "PBEsol": -1.16, "RPBE": -1.22}], "agreement": {"margin": 0.05, "all methods": {"on_each_member's_sign": {"agree": 1, "disagree": 0, "too_close_to_tell": 1}, "on_each_pair's_order": {"agree": 1, "disagree": 0}}, "PBEsol against r²SCAN": {"on_each_member's_sign": {"agree": 1, "disagree": 0, "too_close_to_tell": 1}, "on_each_pair's_order": {"agree": 1, "disagree": 0}, "mean_difference": 0.135, "mean_absolute_difference_as_percent_of_the_mean_size": 20.0, "mean_absolute_difference_in_changes_between_members_as_percent_of_their_mean_size": 20.0}, "RPBE against r²SCAN": {"on_each_member's_sign": {"agree": 1, "disagree": 0, "too_close_to_tell": 1}, "on_each_pair's_order": {"agree": 1, "disagree": 0}, "mean_difference": 0.115, "mean_absolute_difference_as_percent_of_the_mean_size": 15.9, "mean_absolute_difference_in_changes_between_members_as_percent_of_their_mean_size": 14.5}}}, {"quantity": "activation energy in the easiest direction less the perfect crystal's, in eV", "methods_and_checks": ["r²SCAN forms and saddles in the DFT code, from a learned potential's search, with the other methods as single points on those structures, scaled to their own lattices. They're at 0 K, with one defect in a small periodic cell. Each activation energy counts from the lowest state in its own cell, so a boundary that binds the mover can have a higher one than the crystal and still carry more. H, B, C, N and O were made to travel only as interstitials. This sort missed its lab check, of activation energies in metals. Differences between guests in one metal were off by 0.41 eV, or 148% of their measured size. Differences between metals' self-diffusion were off by 0.50 eV, or 54% of their measured size. Most guests' measurements are of the triple product, which includes segregation, and were compared with the route's top over the guest in the perfect crystal. The median of three of our higher-energy boundaries stood for a polycrystal. Each was taken in its easiest direction, though a real polycrystal needs the harder ones too."], "members": [{"member": "Cu (fcc)", "r²SCAN": -0.05, "PBEsol": -0.03, "RPBE": -0.05}, {"member": "Mo (bcc)", "r²SCAN": -2.97, "PBEsol": -2.81, "RPBE": -2.61}], "agreement": {"margin": 0.05, "all methods": {"on_each_member's_sign": {"agree": 1, "disagree": 0, "too_close_to_tell": 1}, "on_each_pair's_order": {"agree": 1, "disagree": 0}}, "PBEsol against r²SCAN": {"on_each_member's_sign": {"agree": 1, "disagree": 0, "too_close_to_tell": 1}, "on_each_pair's_order": {"agree": 1, "disagree": 0}, "mean_difference": 0.09, "mean_absolute_difference_as_percent_of_the_mean_size": 6.0, "mean_absolute_difference_in_changes_between_members_as_percent_of_their_mean_size": 4.8}, "RPBE against r²SCAN": {"on_each_member's_sign": {"agree": 1, "disagree": 0, "too_close_to_tell": 1}, "on_each_pair's_order": {"agree": 1, "disagree": 0}, "mean_difference": 0.18, "mean_absolute_difference_as_percent_of_the_mean_size": 11.9, "mean_absolute_difference_in_changes_between_members_as_percent_of_their_mean_size": 12.3}}}, {"quantity": "activation energy of that mover's dilute flux in the easiest direction less the perfect crystal's, in eV (with the segregation energy counted)", "methods_and_checks": ["r²SCAN forms and saddles in the DFT code, from a learned potential's search, with the other methods as single points on those structures, scaled to their own lattices. They're at 0 K, with one defect in a small periodic cell. Each activation energy counts from the lowest state in its own cell, so a boundary that binds the mover can have a higher one than the crystal and still carry more. H, B, C, N and O were made to travel only as interstitials. This sort missed its lab check, of activation energies in metals. Differences between guests in one metal were off by 0.41 eV, or 148% of their measured size. Differences between metals' self-diffusion were off by 0.50 eV, or 54% of their measured size. Most guests' measurements are of the triple product, which includes segregation, and were compared with the route's top over the guest in the perfect crystal. The median of three of our higher-energy boundaries stood for a polycrystal. Each was taken in its easiest direction, though a real polycrystal needs the harder ones too."], "members": [{"member": "Cu (fcc)", "r²SCAN": -0.04, "PBEsol": -0.03, "RPBE": -0.04}, {"member": "Mo (bcc)", "r²SCAN": -4.42, "PBEsol": -3.97, "RPBE": -3.84}], "agreement": {"margin": 0.05, "all methods": {"on_each_member's_sign": {"agree": 1, "disagree": 0, "too_close_to_tell": 1}, "on_each_pair's_order": {"agree": 1, "disagree": 0}}, "PBEsol against r²SCAN": {"on_each_member's_sign": {"agree": 1, "disagree": 0, "too_close_to_tell": 1}, "on_each_pair's_order": {"agree": 1, "disagree": 0}, "mean_difference": 0.23, "mean_absolute_difference_as_percent_of_the_mean_size": 10.3, "mean_absolute_difference_in_changes_between_members_as_percent_of_their_mean_size": 10.0}, "RPBE against r²SCAN": {"on_each_member's_sign": {"agree": 1, "disagree": 0, "too_close_to_tell": 1}, "on_each_pair's_order": {"agree": 1, "disagree": 0}, "mean_difference": 0.29, "mean_absolute_difference_as_percent_of_the_mean_size": 13.0, "mean_absolute_difference_in_changes_between_members_as_percent_of_their_mean_size": 13.2}}}]}